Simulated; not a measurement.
{"formula": "Ba2BN2F", "space_group": "Pnma", "property": "infrared spectrum", "method": {"name": "r²SCAN, from the harmonic vibrations at Γ and the Born charges", "program": "dft", "known_error": "In our tests of r²SCAN on 200 measured infrared and Raman lines of 41 crystals, half of the frequencies were within 1.6% and nine in ten within 7%, soft ones worst, but no intensity was compared with a measurement."}, "notes": ["By symmetry, the optical modes are 12Ag + 6B1g + 12B2g + 6B3g, seen in Raman spectra alone; 11B1u + 5B2u + 11B3u, seen in infrared spectra alone; and 6Au, seen in neither.", "Only a few kinds of bond are examined in naming a mode's motion, so it may also stretch others.", "The lines are at their harmonic, transverse frequencies. Stability away from Γ wasn't calculated. Intensities are areas, averaged over directions and for a mole of the formula as it's written. A relative one has the largest as 100, and is null where symmetry forbids the line. Brackets give the direction of the field that is absorbed. Only the main shares of the kinetic energy are given.", "The remaining notes are on the crystal's structure and ground state.", "The gap in r²SCAN is typically 20 to 30% too narrow, by our tests."], "values": {"infrared_active_lines": 27, "strongest_line_cm-1": 1696, "its_intensity_km_per_mol": 1243, "total_intensity_km_per_mol": 4131, "highest_polar_longitudinal_frequency_cm-1": 1737, "lines": [{"frequency_cm-1": 21, "symmetry": "Au", "relative_intensity": null, "raman_active": false, "kinetic_energy": "Ba 81%, N 16%"}, {"frequency_cm-1": 39, "symmetry": "B2g", "relative_intensity": null, "raman_active": true, "kinetic_energy": "Ba 90%"}, {"frequency_cm-1": 58, "symmetry": "B3u (∥ a)", "relative_intensity": 0, "raman_active": false, "kinetic_energy": "Ba 86%"}, {"frequency_cm-1": 59, "symmetry": "B1g", "relative_intensity": null, "raman_active": true, "kinetic_energy": "Ba 93%"}, {"frequency_cm-1": 62, "symmetry": "Au", "relative_intensity": null, "raman_active": false, "kinetic_energy": "Ba 92%"}, {"frequency_cm-1": 64, "symmetry": "B1u (∥ c)", "relative_intensity": 0, "raman_active": false, "kinetic_energy": "Ba 91%"}, {"frequency_cm-1": 64, "symmetry": "Ag", "relative_intensity": null, "raman_active": true, "kinetic_energy": "Ba 92%"}, {"frequency_cm-1": 65, "symmetry": "B3g", "relative_intensity": null, "raman_active": true, "kinetic_energy": "Ba 93%"}, {"frequency_cm-1": 70, "symmetry": "B2u (∥ b)", "relative_intensity": 0, "raman_active": false, "kinetic_energy": "Ba 96%"}, {"frequency_cm-1": 71, "symmetry": "B3g", "relative_intensity": null, "raman_active": true, "kinetic_energy": "Ba 92%"}, {"frequency_cm-1": 73, "symmetry": "B1g", "relative_intensity": null, "raman_active": true, "kinetic_energy": "Ba 91%"}, {"frequency_cm-1": 84, "symmetry": "Ag", "relative_intensity": null, "raman_active": true, "kinetic_energy": "Ba 90%"}, {"frequency_cm-1": 86, "symmetry": "Ag", "relative_intensity": null, "raman_active": true, "kinetic_energy": "Ba 94%"}, {"frequency_cm-1": 89, "symmetry": "B3u (∥ a)", "relative_intensity": 0, "raman_active": false, "kinetic_energy": "Ba 86%"}, {"frequency_cm-1": 108, "symmetry": "B1u (∥ c)", "relative_intensity": 0, "raman_active": false, "kinetic_energy": "Ba 96%"}, {"frequency_cm-1": 111, "symmetry": "B2g", "relative_intensity": null, "raman_active": true, "kinetic_energy": "Ba 96%"}, {"frequency_cm-1": 115, "symmetry": "B3u (∥ a)", "relative_intensity": 0, "raman_active": false, "kinetic_energy": "Ba 93%"}, {"frequency_cm-1": 116, "symmetry": "B1u (∥ c)", "relative_intensity": 0, "raman_active": false, "kinetic_energy": "Ba 93%"}, {"frequency_cm-1": 118, "symmetry": "B2g", "relative_intensity": null, "raman_active": true, "kinetic_energy": "Ba 94%"}, {"frequency_cm-1": 121, "symmetry": "B2g", "relative_intensity": null, "raman_active": true, "kinetic_energy": "Ba 92%"}, {"frequency_cm-1": 143, "symmetry": "Ag", "relative_intensity": null, "raman_active": true, "kinetic_energy": "Ba 90%"}, {"frequency_cm-1": 145, "symmetry": "Au", "relative_intensity": null, "raman_active": false, "kinetic_energy": "N 83%, Ba 17%", "motion": "turns BN₂ groups"}, {"frequency_cm-1": 153, "symmetry": "B3g", "relative_intensity": null, "raman_active": true, "kinetic_energy": "N 91%", "motion": "turns BN₂ groups"}, {"frequency_cm-1": 168, "symmetry": "B3u (∥ a)", "relative_intensity": 42, "raman_active": false, "kinetic_energy": "N 52%, Ba 19%, B 16%", "motion": "shifts BN₂ groups"}, {"frequency_cm-1": 168, "symmetry": "B2u (∥ b)", "relative_intensity": 46, "raman_active": false, "kinetic_energy": "N 65%, B 17%", "motion": "shifts BN₂ groups"}, {"frequency_cm-1": 168, "symmetry": "B1g", "relative_intensity": null, "raman_active": true, "kinetic_energy": "N 78%", "motion": "shifts BN₂ groups"}, {"frequency_cm-1": 170, "symmetry": "B1u (∥ c)", "relative_intensity": 35, "raman_active": false, "kinetic_energy": "N 64%, B 23%", "motion": "shifts BN₂ groups"}, {"frequency_cm-1": 171, "symmetry": "Ag", "relative_intensity": null, "raman_active": true, "kinetic_energy": "N 59%, B 21%, Ba 16%", "motion": "shifts BN₂ groups"}, {"frequency_cm-1": 175, "symmetry": "B1u (∥ c)", "relative_intensity": 6, "raman_active": false, "kinetic_energy": "F 51%, N 36%"}, {"frequency_cm-1": 178, "symmetry": "B1g", "relative_intensity": null, "raman_active": true, "kinetic_energy": "N 86%", "motion": "turns BN₂ groups"}, {"frequency_cm-1": 183, "symmetry": "B2g", "relative_intensity": null, "raman_active": true, "kinetic_energy": "N 71%"}, {"frequency_cm-1": 184, "symmetry": "B2u (∥ b)", "relative_intensity": 0, "raman_active": false, "kinetic_energy": "N 100%", "motion": "turns BN₂ groups"}, {"frequency_cm-1": 188, "symmetry": "B3u (∥ a)", "relative_intensity": 0, "raman_active": false, "kinetic_energy": "F 50%, N 23%, Ba 20%"}, {"frequency_cm-1": 192, "symmetry": "Au", "relative_intensity": null, "raman_active": false, "kinetic_energy": "N 72%, B 20%", "motion": "shifts BN₂ groups"}, {"frequency_cm-1": 192, "symmetry": "Ag", "relative_intensity": null, "raman_active": true, "kinetic_energy": "N 59%, F 23%"}, {"frequency_cm-1": 193, "symmetry": "B3g", "relative_intensity": null, "raman_active": true, "kinetic_energy": "N 75%, B 21%", "motion": "shifts BN₂ groups"}, {"frequency_cm-1": 202, "symmetry": "B2g", "relative_intensity": null, "raman_active": true, "kinetic_energy": "F 66%, N 24%"}, {"frequency_cm-1": 207, "symmetry": "B3u (∥ a)", "relative_intensity": 4, "raman_active": false, "kinetic_energy": "F 53%, N 39%"}, {"frequency_cm-1": 209, "symmetry": "Ag", "relative_intensity": null, "raman_active": true, "kinetic_energy": "F 52%, N 36%"}, {"frequency_cm-1": 211, "symmetry": "Au", "relative_intensity": null, "raman_active": false, "kinetic_energy": "F 86%"}, {"frequency_cm-1": 212, "symmetry": "B2u (∥ b)", "relative_intensity": 3, "raman_active": false, "kinetic_energy": "F 88%"}, {"frequency_cm-1": 213, "symmetry": "B1u (∥ c)", "relative_intensity": 10, "raman_active": false, "kinetic_energy": "N 47%, F 41%"}, {"frequency_cm-1": 226, "symmetry": "Ag", "relative_intensity": null, "raman_active": true, "kinetic_energy": "F 68%, N 28%"}, {"frequency_cm-1": 229, "symmetry": "B2g", "relative_intensity": null, "raman_active": true, "kinetic_energy": "F 62%, N 33%"}, {"frequency_cm-1": 232, "symmetry": "B3g", "relative_intensity": null, "raman_active": true, "kinetic_energy": "F 94%"}, {"frequency_cm-1": 234, "symmetry": "B1g", "relative_intensity": null, "raman_active": true, "kinetic_energy": "F 92%"}, {"frequency_cm-1": 238, "symmetry": "B1u (∥ c)", "relative_intensity": 2, "raman_active": false, "kinetic_energy": "N 52%, F 34%"}, {"frequency_cm-1": 271, "symmetry": "Ag", "relative_intensity": null, "raman_active": true, "kinetic_energy": "N 49%, F 48%"}, {"frequency_cm-1": 276, "symmetry": "B2g", "relative_intensity": null, "raman_active": true, "kinetic_energy": "F 49%, N 31%"}, {"frequency_cm-1": 293, "symmetry": "B3u (∥ a)", "relative_intensity": 0, "raman_active": false, "kinetic_energy": "F 44%, N 40%"}, {"frequency_cm-1": 295, "symmetry": "B2g", "relative_intensity": null, "raman_active": true, "kinetic_energy": "N 65%, B 24%", "motion": "shifts BN₂ groups"}, {"frequency_cm-1": 305, "symmetry": "B3u (∥ a)", "relative_intensity": 0, "raman_active": false, "kinetic_energy": "N 64%, F 22%"}, {"frequency_cm-1": 317, "symmetry": "B1u (∥ c)", "relative_intensity": 0, "raman_active": false, "kinetic_energy": "F 55%, N 35%"}, {"frequency_cm-1": 603, "symmetry": "Au", "relative_intensity": null, "raman_active": false, "kinetic_energy": "B 78%, N 22%", "motion": "turns BN₂ groups"}, {"frequency_cm-1": 603, "symmetry": "B1g", "relative_intensity": null, "raman_active": true, "kinetic_energy": "B 78%, N 22%", "motion": "turns BN₂ groups"}, {"frequency_cm-1": 604, "symmetry": "B2u (∥ b)", "relative_intensity": 3, "raman_active": false, "kinetic_energy": "B 78%, N 22%", "motion": "turns BN₂ groups"}, {"frequency_cm-1": 604, "symmetry": "B3g", "relative_intensity": null, "raman_active": true, "kinetic_energy": "B 78%, N 22%", "motion": "turns BN₂ groups"}, {"frequency_cm-1": 616, "symmetry": "Ag", "relative_intensity": null, "raman_active": true, "kinetic_energy": "B 77%, N 23%", "motion": "bends BN₂ groups"}, {"frequency_cm-1": 616, "symmetry": "B1u (∥ c)", "relative_intensity": 0, "raman_active": false, "kinetic_energy": "B 76%, N 24%", "motion": "bends BN₂ groups"}, {"frequency_cm-1": 617, "symmetry": "B3u (∥ a)", "relative_intensity": 2, "raman_active": false, "kinetic_energy": "B 75%, N 25%", "motion": "bends BN₂ groups"}, {"frequency_cm-1": 619, "symmetry": "B2g", "relative_intensity": null, "raman_active": true, "kinetic_energy": "B 73%, N 27%", "motion": "bends BN₂ groups"}, {"frequency_cm-1": 1051, "symmetry": "B2g", "relative_intensity": null, "raman_active": true, "kinetic_energy": "N 99%", "motion": "stretches B–N symmetrically"}, {"frequency_cm-1": 1052, "symmetry": "B3u (∥ a)", "relative_intensity": 0, "raman_active": false, "kinetic_energy": "N 99%", "motion": "stretches B–N symmetrically"}, {"frequency_cm-1": 1053, "symmetry": "Ag", "relative_intensity": null, "raman_active": true, "kinetic_energy": "N 99%", "motion": "stretches B–N symmetrically"}, {"frequency_cm-1": 1054, "symmetry": "B1u (∥ c)", "relative_intensity": 0, "raman_active": false, "kinetic_energy": "N 99%", "motion": "stretches B–N symmetrically"}, {"frequency_cm-1": 1681, "symmetry": "Ag", "relative_intensity": null, "raman_active": true, "kinetic_energy": "B 73%, N 27%", "motion": "stretches B–N antisymmetrically"}, {"frequency_cm-1": 1696, "symmetry": "B1u (∥ c)", "relative_intensity": 100, "raman_active": false, "kinetic_energy": "B 72%, N 28%", "motion": "stretches B–N antisymmetrically"}, {"frequency_cm-1": 1697, "symmetry": "B3u (∥ a)", "relative_intensity": 76, "raman_active": false, "kinetic_energy": "B 72%, N 28%", "motion": "stretches B–N antisymmetrically"}, {"frequency_cm-1": 1746, "symmetry": "B2g", "relative_intensity": null, "raman_active": true, "kinetic_energy": "B 70%, N 30%", "motion": "stretches B–N antisymmetrically"}]}, "structure": {"cell": {"a": 10.607, "b": 4.192, "c": 10.536}, "sites": [["Ba", "4c", 0.0287, 0.25, 0.1654], ["Ba", "4c", 0.1777, 0.25, 0.5144], ["B", "4c", 0.2226, 0.25, 0.8299], ["N", "4c", 0.1422, 0.25, 0.9293], ["N", "4c", 0.3111, 0.25, 0.7397], ["F", "4c", 0.4495, 0.25, 0.0949]], "relaxed_in": "r²SCAN", "starting_structure": "a guess, made by putting other elements into another crystal's structure, and relaxing or resizing it with learned potentials"}, "ground_state": {"method": "r²SCAN", "program": "dft", "energy_above_hull_meV_per_atom": 0, "magnetic_order": "none"}, "notes_on_the_results": {"notes": ["The Born charges, as means over directions and each element's atoms, are 2.68 for Ba, 0.76 for B, −2.33 for N and −1.46 for F. A line's dipole needn't follow from the mean Born charges, since their principal values run from −0.46 to 3.16 for B and from −3.56 to −1.61 for N."]}, "run_times": {"this_property": ["r²SCAN DFPT Γ-point phonons, permittivity and Born charges with their ground state (24 atoms, 32 k-points, further k-points of its own for the field's response): 66 s on 16 vCPUs (AMD EPYC)."]}}